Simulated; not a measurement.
{"property": "energy of slip along a plane", "host": "GaP", "host_structure": "zinc-blende", "slip": "slip by 1/2[1 -1 0] on (1 1 1), in the glide set", "series": ["The slip by 1/2[1 -1 0] on (1 1 1), in the glide set in zinc-blende crystals", "Slip in zinc-blende GaP"], "definition": "It's the generalised stacking-fault energy: the excess over the perfect crystal, for each unit of area, as the crystal above a plane slips on that below. Its highest value is the unstable fault energy, and isn't a dislocation's Peierls barrier. On the straight path the atoms and the cell relax only along the normal. Its second half mirrors its first. On the free path they also relax sideways, at right angles to the vector. No atom relaxes along the vector, and the plane keeps its smallest cell, so a lower route may exist.", "method": "r²SCAN, with plane waves and PAW, in a leaning periodic cell of 14 atoms with no vacuum, and one slip plane in its 22 Å. The learned potential PET-MAD mapped 143 shifts, up to 1.4 Å to either side of the straight path. Its lowest route gave the free path's starts. The plane waves faded out smoothly about a cutoff of 360 eV, with Gaussian smearing of 0.05 eV, and energies are taken to zero width. It was relaxed on 7×7×1 k-points, and its energy is on 12×12×1. The DFT code's search for lower electronic states ran on each final structure, and included magnetic ones. HSE06, PBEsol and LDA repeated the highest points as single points on r²SCAN's structures, at 300, 300 and 300 eV. The structures were scaled by 0.998 for PBEsol and 0.989 for LDA, which brings the pure host to that functional's own volume. HSE06 took the coarser mesh, and its energies add r²SCAN's change from that to the finer one. There is no spin–orbit coupling, and no vibration or temperature. Neighbours are listed out to 2.88 Å, or to 1.22 times the nearest one's distance if that is more.", "known_errors": "The energy of slip hasn't been checked against measurements. Cells half as long again moved six curves' tops by 0.3% on average. A search on a wider grid, with about four times the points, found no lower unbroken path for any of 20 curves drawn at random.", "geometry_r2SCAN": {"vector_in_the_printed_cells_ang": [1.928, -3.339, 0.0], "its_length_ang": 3.855, "gap_between_the_atomic_planes_ang": 0.787}, "straight_path": {"highest_energy_mJ_per_m2": {"r2SCAN": 4154, "HSE06": 4288, "PBEsol": 3941, "LDA": 4088}, "agreement": "The methods agree on the sign. They span 347, or 8% of their mean size.", "its_share_of_the_vector": 0.5, "steepest_slope_r2SCAN_GPa": 40.36, "curve_r2SCAN": {"share_of_the_vector": [0.071, 0.143, 0.214, 0.286, 0.357, 0.429, 0.5], "energy_mJ_per_m2": [425, 1437, 2484, 3270, 3783, 4066, 4154], "restoring_stress_GPa": [29.22, 40.35, 33.85, 23.48, 13.91, 6.28, 0.0], "expansion_along_the_normal_ang": [0.07, 0.24, 0.42, 0.59, 0.73, 0.81, 0.84], "gap_on_the_mesh_eV": [1.44, 0.61, 0.03, 0.0, 0.0, 0.0, 0.0], "shortest_distance_across_the_plane_ang": ["P–Ga 2.17", "P–Ga 2.07", "P–Ga 2.04", "P–Ga 2.03", "P–Ga 2.04", "P–Ga 2.05", "P–Ga 2.06"]}, "at_the_highest_point_r2SCAN": {"on_the_coarser_mesh_mJ_per_m2": 4167, "nearest_inequivalent_atoms": [{"element": "P", "height_ang": -3.97, "neighbours_ang": "4 Ga at 2.359", "bader_charge_e": -0.89}, {"element": "Ga", "height_ang": -3.19, "neighbours_ang": "1 P at 2.320, 3 P at 2.359", "bader_charge_e": 0.96}, {"element": "P", "height_ang": -0.87, "neighbours_ang": "1 Ga at 2.058, 1 Ga at 2.320", "bader_charge_e": -0.72}, {"element": "Ga", "height_ang": 0.87, "neighbours_ang": "1 P at 2.058, 1 P at 2.279", "bader_charge_e": 0.64}, {"element": "P", "height_ang": 3.14, "neighbours_ang": "1 Ga at 2.279, 3 Ga at 2.368", "bader_charge_e": -0.89}, {"element": "Ga", "height_ang": 3.95, "neighbours_ang": "1 P at 2.355, 3 P at 2.368", "bader_charge_e": 0.91}], "cell_ang": [[3.855, 0.0, 0.0], [1.928, 3.339, 0.0], [-0.964, -0.556, 22.879]], "atoms_ang": ["Ga 1.928 1.113 0.488", "P 1.928 1.113 2.841", "Ga 3.855 2.226 3.637", "P 3.855 2.226 5.996", "Ga 0.000 0.000 6.778", "P 0.000 0.000 9.098", "Ga 4.819 2.782 10.830", "P 4.819 2.782 13.108", "Ga 0.964 0.556 13.917", "P 0.964 0.556 16.272", "Ga 2.891 1.669 17.073", "P 2.891 1.669 19.423", "Ga 4.819 2.782 20.219", "P 4.819 2.782 22.572"]}}, "free_path": {"highest_energy_mJ_per_m2": {"r2SCAN": 1437, "HSE06": 1447, "PBEsol": 1412, "LDA": 1479}, "agreement": "The methods agree on the sign. They span 67, or 5% of their mean size.", "its_share_of_the_vector": 0.75, "curve_r2SCAN": {"share_of_the_vector": [0.071, 0.143, 0.214, 0.286, 0.357, 0.429, 0.5, 0.571, 0.643, 0.714, 0.75, 0.786, 0.857, 0.929], "energy_mJ_per_m2": [382, 1024, 1390, 1397, 1044, 419, 46.4, 419, 1044, 1397, 1437, 1390, 1024, 382], "restoring_stress_GPa": [23.5, 19.74, 6.62, -6.2, -19.1, -22.88, 0.0, 22.88, 19.1, 6.2, -0.23, -6.62, -19.74, -23.5], "expansion_along_the_normal_ang": [0.06, 0.16, 0.23, 0.22, 0.18, 0.09, 0.04, 0.09, 0.18, 0.22, 0.24, 0.23, 0.16, 0.06], "move_to_the_side_ang": [-0.08, -0.28, -0.49, -0.69, -0.88, -1.04, -1.11, -1.04, -0.88, -0.69, -0.59, -0.49, -0.28, -0.08], "gap_on_the_mesh_eV": [1.43, 0.79, 0.56, 0.54, 0.68, 1.25, 1.85, 1.25, 0.68, 0.54, 0.53, 0.56, 0.79, 1.43], "shortest_distance_across_the_plane_ang": ["P–Ga 2.22", "P–Ga 2.19", "P–Ga 2.20", "P–Ga 2.20", "P–Ga 2.19", "P–Ga 2.22", "P–Ga 2.36", "P–Ga 2.22", "P–Ga 2.19", "P–Ga 2.20", "P–Ga 2.21", "P–Ga 2.20", "P–Ga 2.19", "P–Ga 2.22"]}, "at_the_highest_point_r2SCAN": {"on_the_coarser_mesh_mJ_per_m2": 1457, "nearest_inequivalent_atoms": [{"element": "P", "height_ang": -3.66, "neighbours_ang": "2 Ga at 2.356, 2 Ga at 2.363", "bader_charge_e": -0.91}, {"element": "Ga", "height_ang": -2.87, "neighbours_ang": "1 P at 2.330, 1 P at 2.358, 2 P at 2.363", "bader_charge_e": 0.95}, {"element": "P", "height_ang": -0.54, "neighbours_ang": "2 Ga at 2.213, 1 Ga at 2.330", "bader_charge_e": -0.94}, {"element": "Ga", "height_ang": 0.54, "neighbours_ang": "2 P at 2.213, 1 P at 2.331", "bader_charge_e": 0.9}, {"element": "P", "height_ang": 2.88, "neighbours_ang": "1 Ga at 2.331, 3 Ga at 2.362", "bader_charge_e": -0.92}, {"element": "Ga", "height_ang": 3.67, "neighbours_ang": "2 P at 2.357, 2 P at 2.363", "bader_charge_e": 0.93}], "cell_ang": [[3.855, 0.0, 0.0], [1.928, 3.339, 0.0], [0.931, 1.65, 22.274]], "atoms_ang": ["Ga 1.932 1.115 0.329", "P 1.931 1.115 2.683", "Ga 3.859 2.228 3.477", "P 3.851 2.223 5.831", "Ga 1.920 3.334 6.620", "P 1.898 3.321 8.950", "Ga 4.789 1.652 10.039", "P 4.790 1.652 12.370", "Ga 2.860 2.764 13.160", "P 2.865 2.767 15.514", "Ga 4.792 3.880 16.308", "P 4.791 3.879 18.662", "Ga 4.791 1.653 19.456", "P 0.935 1.653 21.810"]}}, "perfect_crystal_r2SCAN": {"space_group": "F-43m (216)", "unstrained_cell_to_which_the_indices_refer": {"a_ang": 5.452, "b_ang": 5.452, "c_ang": 5.452, "alpha": 90.0, "beta": 90.0, "gamma": 90.0}, "bulk_modulus_at_fixed_shape_and_sites_GPa": 88, "unstrained_gap_eV": 1.85, "atoms": [{"element": "Ga", "neighbours_ang": "4 P at 2.361", "bader_charge_e": 0.92}, {"element": "P", "neighbours_ang": "4 Ga at 2.361", "bader_charge_e": -0.92}]}, "run_times": ["r²SCAN relaxation of the perfect crystal, in the DFT code (2 atoms): 7 s on 8 vCPUs (AMD EPYC).", "a search of paths of slip on the learned potential PET-MAD (8 atoms): 18 s on 16 vCPUs (AMD EPYC).", "r²SCAN single points of the perfect crystal, in the DFT code (14 atoms): 79 s on 8 vCPUs (Intel Xeon).", "r²SCAN relaxations and single points along a slip, in the DFT code, 4 runs (14 atoms): 36 to 802 s each on 16 vCPUs (AMD EPYC, Intel Xeon, Intel Xeon 6975P-C).", "HSE06 single points on r²SCAN's structures, in the DFT code (14 atoms): 228 s on 16 vCPUs (Intel Xeon).", "PBEsol search for the perfect crystal's volume, in the DFT code (2 atoms): 5 s on 8 vCPUs (AMD EPYC).", "PBEsol single points on r²SCAN's structures, in the DFT code (14 atoms): 31 s on 16 vCPUs (AMD EPYC).", "LDA search for the perfect crystal's volume, in the DFT code (2 atoms): 5 s on 8 vCPUs (AMD EPYC).", "LDA single points on r²SCAN's structures, in the DFT code (14 atoms): 36 s on 16 vCPUs (Intel Xeon 6975P-C)."]}